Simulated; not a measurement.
{"formula": "Ag2WS4", "space_group": "P-42m", "property": "orbital make-up of the electronic states", "method": {"name": "r²SCAN+rVV10, with Löwdin's projections of the states", "program": "our DFT code", "known_error": "In our tests on 61 crystals, our DFT code and VASP agreed within 0.05 eV on a centre and 1 point on a share nine times in ten, but another choice of orbitals often changes a share by 10 to 60% of itself, and typically moves a centre by 0.1 eV, or by 0.3 for an early metal's d and 0.7 for a metal's p."}, "notes": ["Our DFT code projects the states on free atoms' orbitals, made orthogonal by Löwdin's method, and our own script averages over energy, so counts and shares are approximate.", "A shell's centre is the mean energy of the middle 80% of its filled states, over all its element's atoms, and its marks are the means around their 10% and 90% points. Its count includes its share of the bonds, so a formally empty shell has one too.", "Energies are from the valence-band top, and states are counted down to −12 eV, or −17 for W 5d and S 3p. A shell may have gaps between its marks, so its centre is a mean and needn't be a level. Weight in a distant band can pull a mark far out, and the centre too.", "The shares of the highest filled and the lowest empty state are means over any states that are degenerate with them. Those within 0.3 eV can differ, since a flatter band nearby can outweigh that state.", "The rest of the states lies in shells that aren't named, such as most elements' outer s, or in no orbital, as between the atoms. Most metals' empty p shells aren't projected on, so their neighbours' counts and shares take in part of that weight.", "These states are calculated without spin–orbit coupling, which would split W 5d.", "The remaining notes are on the crystal's structure and ground state.", "r²SCAN+rVV10 puts Cu's and Ag's filled d levels too high, so such a compound's gap is typically 0.6 to 1.1 eV too narrow, and can close."], "values": {"filled_shells": {"Ag 4d": {"electrons_per_atom": 9.7, "centre_eV": -4.12, "lower_mark_eV": -5.5, "upper_mark_eV": -2.1}, "W 5d": {"electrons_per_atom": 4.7, "centre_eV": null, "lower_mark_eV": null, "upper_mark_eV": -2.6}, "S 3p": {"electrons_per_atom": 4.5, "centre_eV": -3.23, "lower_mark_eV": -5.4, "upper_mark_eV": -0.8}}, "shares_within_0.3_eV_of_the_valence_band_top_percent": {"S 3p": 72, "Ag 4d": 26, "the rest": 2}, "shares_within_0.3_eV_of_the_conduction_band_bottom_percent": {"W 5d": 52, "S 3p": 35, "Ag 4d": 6, "the rest": 7}, "shares_of_the_highest_filled_state_percent": {"S 3p": 73, "Ag 4d": 25, "the rest": 2}, "shares_of_the_lowest_empty_state_percent": {"W 5d": 47, "S 3p": 36, "Ag 4d": 6, "the rest": 11}}, "structure": {"cell": {"a": 5.859, "c": 5.283}, "sites": [["Ag", "2e", 0.5, 0, 0], ["W", "1a", 0, 0, 0], ["S", "4n", 0.2129, 0.2129, 0.2614]], "relaxed_in": "r²SCAN+rVV10", "starting_structure": "a guess, made by putting other elements into another crystal's structure, and relaxing or resizing it with learned potentials"}, "ground_state": {"method": "r²SCAN+rVV10", "program": "our DFT code", "energy_above_hull_meV_per_atom": 128, "magnetic_order": "none"}, "notes_on_the_results": {"notes": ["Part of W 5d lies far down, among the s bands, which pull its lower mark down to −9.3 eV, and can pull its centre too, which comes out at −4.16 eV, so neither is given as a value.", "The remaining notes are on the crystal's structure and ground state.", "Another structure of this formula, one built by analogy with a form of Cu₂WS₄, in space group I-42m, lies 21 meV per atom below the crystal."]}, "run_times": {"this_property": ["Our DFT code, r²SCAN+rVV10 single point with density of states (7 atoms, 5×5×5 k-mesh, 1,100-point k-mesh for the density of states): 16 s on 16 vCPUs (AMD EPYC)."]}}